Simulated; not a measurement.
{"formula": "Y5CuW8O32", "space_group": "C2", "property": "effective masses", "method": {"name": "r²SCAN without spin–orbit coupling or phonons, as the bare bands' conductivity masses, averaged over each edge's carriers at 300 K", "program": "The DFT code and BoltzTraP2 26.3.1"}, "notes": ["A carrier's mass is the harmonic mean over directions.", "The distance to the next band is the least at one k-point, among the states within 0.1 eV of the edge.", "A density-of-states mass gives the effective density of states at 300 K, and can lie under the conductivity mass where a band isn't parabolic.", "Spin–orbit coupling on its heavy atoms can change the masses markedly.", "Values are capped at 50 mₑ. A heavier mass is only rough, and the interpolation's noise can make it far too light.", "Coordinates of k are in the reciprocal axes of the conventional cell.", "The remaining notes are on the crystal's structure and ground state.", "r²SCAN puts Cu's and Ag's filled d levels too high, so such a compound's gap is typically 0.8 to 1.5 eV too narrow, and can close."], "caution": "Some of these results are doubtful; see the notes after them.", "structure": {"cell": {"a": 19.16, "b": 5.624, "c": 11.405, "beta": 111.24}, "sites": [["Y", "2a", 0, 0, 0], ["Y", "4c", 0.1445, 0.404, 0.2067], ["Y", "4c", 0.1504, 0.0424, 0.7069], ["Cu", "2b", 0, 0.3801, 0.5], ["W", "4c", 0.0563, 0.5203, 0.8334], ["W", "4c", 0.0572, 0.906, 0.3505], ["W", "4c", 0.1858, 0.8474, 0.0332], ["W", "4c", 0.1897, 0.5876, 0.5403], ["O", "4c", 0.012, 0.3334, 0.133], ["O", "4c", 0.0136, 0.5886, 0.6631], ["O", "4c", 0.0174, 0.0792, 0.6348], ["O", "4c", 0.0171, 0.8129, 0.1759], ["O", "4c", 0.099, 0.6102, 0.0159], ["O", "4c", 0.1071, 0.8453, 0.524], ["O", "4c", 0.1165, 0.1209, 0.3259], ["O", "4c", 0.123, 0.3104, 0.8311], ["O", "4c", 0.128, 0.0724, 0.0702], ["O", "4c", 0.1324, 0.6214, 0.3619], ["O", "4c", 0.1319, 0.8034, 0.8544], ["O", "4c", 0.1345, 0.3725, 0.5824], ["O", "4c", 0.229, 0.6992, 0.1872], ["O", "4c", 0.2364, 0.7479, 0.6933], ["O", "4c", 0.2437, 0.8971, 0.4835], ["O", "4c", 0.2471, 0.5428, 0.9874]], "relaxed_in": "r²SCAN", "starting_structure": "a guess, made by putting other elements into another crystal's structure, and relaxing or resizing it with learned potentials"}, "values": {"electron_mass_mₑ": 2.8, "electron_masses_by_direction_mₑ": {"along b": 1.6, "along a": 2.2, "normal to the ab plane": "over 50"}, "electron_density_of_states_mass_mₑ": 3.3, "effective_density_of_conduction_states_at_300_K_per_cm3": 1.5e+20, "conduction_bottom_at": "Γ", "distance_to_the_next_conduction_band_eV": 0.28, "hole_mass_mₑ": "over 50", "hole_masses_by_direction_mₑ": {"along b": "over 50", "along c": "over 50", "normal to the bc plane": "over 50"}, "hole_density_of_states_mass_mₑ": 19, "effective_density_of_valence_states_at_300_K_per_cm3": 2.1e+21, "valence_top_at": "zone-boundary point k = (1, 0, −0.5)", "distance_to_the_next_valence_band_eV": 0.21}, "ground_state": {"method": "r²SCAN", "program": "dft", "energy_above_hull_meV_per_atom": 0, "magnetic_order": "none"}, "notes_on_the_results": {"notes": ["Electrons, whose edge lies at Γ: 1.61 mₑ along b, 2.17 along a and 430 normal to the ab plane, with a harmonic mean of 2.77. Their density-of-states mass, with all bands and valleys, is 3.32 mₑ. At the edge's own wavevector, the next band lies 0.43 eV higher. Among the states within 0.1 eV of the edge, that vertical distance falls to about 0.28 eV.", "The valence band comes within 0.02 eV of its top at Γ too.", "Holes, whose edge lies at the zone-boundary point k = (1, 0, −0.5): 52 mₑ along b, 79 along c and 1900 normal to the bc plane, with a harmonic mean of 93. Their band comes within 0.02 eV of that edge at Γ, where the gap counts as direct. Their density-of-states mass, with all bands and valleys, is 19.3 mₑ. At the edge's own wavevector, the next band lies 0.29 eV lower. Among the states within 0.1 eV of the edge, that vertical distance falls to about 0.21 eV.", "The gap of these bands, 0.90 eV, is well under HSE06's with spin–orbit coupling, 1.89, so their edges may be other states than the real ones, or have other shapes."], "on_the_method": {"known_error": "We have no test on bands as narrow as its holes', whose masses depend strongly on the functional, and whose real carriers often hop as small polarons."}}, "run_times": {"this_property": ["r²SCAN single point with band energies, 6 runs (46 atoms, 48 k-points): from 50 s (bands at 1 k-point) to 6.3 min (bands at 320 k-points) on 16 vCPUs, summing to 15 min.", "BoltzTraP2, band interpolation and Boltzmann transport (46 atoms, 4 bands, 144 irreducible k-points): 2 s on 4 vCPUs (Intel Xeon).", "Together these used 3.9 vCPU-hours."]}}